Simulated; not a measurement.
{"formula": "BaSn4(PO4)6", "space_group": "R-3", "property": "effective masses", "method": {"name": "r²SCAN without spin–orbit coupling or phonons, as the bare bands' conductivity masses, averaged over each edge's carriers at 300 K", "program": "The DFT code and BoltzTraP2 26.3.1", "known_error": "We have no test on bands as narrow as its holes', whose masses depend strongly on the functional, and whose real carriers often hop as small polarons, while in our tests the electrons' masses of 12 semiconductors were 8% off HSE06's."}, "notes": ["A carrier's mass is the harmonic mean over directions.", "The distance to the next band is the least at one k-point, among the states within 0.1 eV of the edge.", "Values are capped at 50 mₑ. A heavier mass is only rough, and the interpolation's noise can make it far too light.", "The remaining notes are on the crystal's structure and ground state.", "The gap in r²SCAN is typically 20 to 30% too narrow, by our tests."], "structure": {"cell": {"a": 8.311, "c": 23.826}, "sites": [["Ba", "3a", 0, 0, 0], ["Sn", "6c", 0, 0, 0.1493], ["Sn", "6c", 0, 0, 0.3469], ["P", "18f", 0.002, 0.2904, 0.2506], ["O", "18f", 0.0224, 0.2112, 0.1953], ["O", "18f", 0.035, 0.8319, 0.0925], ["O", "18f", 0.0827, 0.859, 0.397], ["O", "18f", 0.0913, 0.8575, 0.7026]], "relaxed_in": "r²SCAN", "starting_structure": "a guess, made by putting other elements into another crystal's structure, and relaxing or resizing it with learned potentials"}, "values": {"electron_mass_mₑ": 0.56, "electron_masses_by_direction_mₑ": {"in the ab plane": 0.59, "along c": 0.51}, "electron_density_of_states_mass_mₑ": 0.55, "effective_density_of_conduction_states_at_300_K_per_cm3": 1e+19, "conduction_bottom_at": "Γ", "distance_to_the_next_conduction_band_eV": 0.67, "hole_mass_mₑ": 21, "hole_masses_by_direction_mₑ": {"in the ab plane": 15, "along c": "over 50"}, "hole_density_of_states_mass_mₑ": 21, "effective_density_of_valence_states_at_300_K_per_cm3": 2.4e+21, "valence_top_at": "Γ", "distance_to_the_next_valence_band_eV": 0.0}, "ground_state": {"method": "r²SCAN", "program": "dft", "energy_above_hull_meV_per_atom": 0, "magnetic_order": "none"}, "notes_on_the_results": {"notes": ["Holes, whose edge lies at Γ: 15.1 mₑ in the ab plane and 120 along c, with a harmonic mean of 21.3. Their density-of-states mass, with all bands and valleys, is 20.9 mₑ. At the edge's own wavevector, the next band lies 0.01 eV lower. Among the states within 0.1 eV of the edge, that vertical distance falls to zero."]}, "run_times": {"this_property": ["r²SCAN single point with band energies, 5 runs (35 atoms, 25 k-points): from 14 s (bands at 23 k-points) to 82 s (bands at 320 k-points) on 16 vCPUs (AMD EPYC), summing to 3.5 min.", "r²SCAN single point with band energies (35 atoms, 25 k-points, bands at 1 k-point): 17 s on 4 vCPUs (AMD EPYC).", "BoltzTraP2, band interpolation and Boltzmann transport (35 atoms, 11 bands, 244 irreducible k-points): 5 s on 4 vCPUs (Intel Xeon).", "Together these used 57 vCPU-minutes."]}}